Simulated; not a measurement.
{"formula": "Ta3Te4", "space_group": "C2/m", "property": "orbital make-up of the electronic states", "method": {"name": "r²SCAN, with Löwdin's projections of the states", "program": "our DFT code", "known_error": "In our tests on 61 crystals, our DFT code and VASP agreed within 0.05 eV on a centre and 1 point on a share nine times in ten, but another choice of orbitals often changes a share by 10 to 60% of itself, and typically moves a centre by 0.1 eV, or by 0.3 for an early metal's d and 0.7 for a metal's p."}, "notes": ["Our DFT code projects the states on free atoms' orbitals, made orthogonal by Löwdin's method, and our own script averages over energy, so counts and shares are approximate.", "A shell's centre is the mean energy of the middle 80% of its filled states, over all its element's atoms, and its marks are the means around their 10% and 90% points. Its count includes its share of the bonds, so a formally empty shell has one too.", "Energies are from the Fermi level, and states are counted down to −17 eV. A shell may have gaps between its marks, so its centre is a mean and needn't be a level. Weight in a distant band can pull a mark far out, and the centre too.", "Densities of states are of both spins, and are converged to about 5%, except beside narrow peaks and in dips. Those at the Fermi level are averaged over about 0.1 eV, so beside a steep edge they take in its tail.", "The rest of the states lies in shells that aren't named, such as most elements' outer s, or in no orbital, as between the atoms. Most metals' empty p shells aren't projected on, so their neighbours' counts and shares take in part of that weight.", "These states are calculated without spin–orbit coupling, which would split Ta 5d and Te 5p.", "The remaining notes are on the crystal's structure and ground state.", "The magnetic orders were compared without spin–orbit coupling, which is strong on Ta, and can change which is lowest."], "caution": "The crystal's structure or ground state is in some doubt; see the notes after the results.", "structure": {"cell": {"a": 15.066, "b": 3.621, "c": 6.814, "beta": 114.56}, "sites": [["Ta", "2a", 0, 0, 0], ["Ta", "4i", 0.2551, 0, 0.3374], ["Te", "4i", 0.0987, 0, 0.4463], ["Te", "4i", 0.3598, 0, 0.026]], "relaxed_in": "r²SCAN", "starting_structure": "a guess, made by putting other elements into a known structure and scaling its cell"}, "values": {"filled_shells": {"Ta 5d": {"electrons_per_atom": 4.2, "centre_eV": -2.48, "lower_mark_eV": -7.0, "upper_mark_eV": -0.4}, "Te 5s": {"electrons_per_atom": 1.7, "centre_eV": -12.24, "lower_mark_eV": -13.2, "upper_mark_eV": -8.8}, "Te 5p": {"electrons_per_atom": 4.2, "centre_eV": -3.99, "lower_mark_eV": -6.1, "upper_mark_eV": -1.9}}, "states_at_the_fermi_level_per_eV_per_atom": 0.47, "mean_states_per_eV_per_atom_in_ranges_from_the_fermi_level": {"−1.5 to 0 eV": 0.61, "−0.3 to 0 eV": 0.55, "0 to 0.3 eV": 0.37, "0 to 1.5 eV": 0.48}, "shares_at_the_fermi_level_percent": {"Ta 5d": 73, "Te 5p": 20, "Te 5s": 1, "the rest": 5}, "states_at_the_fermi_level_per_eV_per_atom_of_its_element": {"Ta 5d": 0.8, "Te 5s": 0.009, "Te 5p": 0.17}}, "ground_state": {"method": "r²SCAN", "program": "our DFT code", "energy_above_hull_meV_per_atom": 140, "magnetic_order": "antiferromagnetic"}, "notes_on_the_results": {"notes": ["Within 1.5 eV of the Fermi level the density of states, per eV and atom and averaged over about 0.1 eV, is highest (0.82) at −1.45 eV. It stays above half of that from −1.68 to −0.88 eV. Within 1.5 eV of the Fermi level it is lowest (0.21) at +0.45 eV.", "The remaining notes are on the crystal's structure and ground state.", "Another structure of this formula, one built by analogy with a form of Nb₃Te₄, in space group P6_3/m, lies 78 meV per atom below the crystal.", "Only some starts reach its moments, and DFT often gives such a metal moments that the real one lacks, so this one's may not be real."]}, "run_times": {"this_property": ["Our DFT code, r²SCAN single point with density of states (14 atoms, 150 k-points, 1,100-point k-mesh for the density of states, spin-polarised): 2.3 min on 16 vCPUs (AMD EPYC)."]}}